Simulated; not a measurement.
{"formula": "Ba3SrPa2O9", "space_group": "C2", "property": "effective masses", "method": {"name": "r²SCAN without spin–orbit coupling or phonons, as the bare bands' conductivity masses, averaged over each edge's carriers at 300 K", "program": "The DFT code and BoltzTraP2 26.3.1"}, "notes": ["A carrier's mass is the harmonic mean over directions.", "The distance to the next band is the least at one k-point, among the states within 0.1 eV of the edge.", "Values are capped at 50 mₑ. A heavier mass is only rough, and the interpolation's noise can make it far too light.", "In reality an actinide's 5f bands are much changed by spin–orbit coupling and by correlation, which are left out, so the figures for any edge that is made of them are only a rough guide.", "Coordinates of k are in the reciprocal axes of the conventional cell.", "The remaining notes are on the crystal's structure and ground state.", "Few compounds of Pa have been made, so a missing competing phase is likelier than usual.", "Where empty 5f levels set the gap, that in r²SCAN can be far narrower than a hybrid functional's, and we haven't tested it against measurement.", "With spin–orbit coupling a gap in r²SCAN is usually too narrow, so it needn't be nearer the real one than the gap without."], "caution": "Some of these results are doubtful; see the notes after them.", "structure": {"cell": {"a": 10.737, "b": 6.327, "c": 7.782, "beta": 90.78}, "sites": [["Ba", "2a", 0, 0, 0], ["Ba", "4c", 0.1583, 0.4833, 0.66], ["Sr", "2b", 0, 0.9749, 0.5], ["Pa", "4c", 0.1722, 0.4894, 0.1631], ["O", "2a", 0, 0.5695, 0], ["O", "4c", 0.0689, 0.2618, 0.3052], ["O", "4c", 0.1371, 0.7173, 0.356], ["O", "4c", 0.1576, 0.8947, 0.7241], ["O", "4c", 0.2145, 0.2449, 0.9633]], "relaxed_in": "r²SCAN", "starting_structure": "a guess, made by putting other elements into another crystal's structure, and relaxing or resizing it with learned potentials"}, "values": {"electron_mass_mₑ": 19, "electron_masses_by_direction_mₑ": {"along c": 8.8, "along b": 35, "normal to the bc plane": "over 50"}, "electron_density_of_states_mass_mₑ": 21, "effective_density_of_conduction_states_at_300_K_per_cm3": 2.4e+21, "conduction_bottom_at": "zone-boundary point k = (0.5, 0.5, −0.5)", "distance_to_the_next_conduction_band_eV": 0.01, "hole_mass_mₑ": 2.7, "hole_masses_by_direction_mₑ": {"at 3° from [101]": 1.4, "along b": 5.0, "at 21° from [10−1]": 5.6}, "hole_density_of_states_mass_mₑ": 5.3, "effective_density_of_valence_states_at_300_K_per_cm3": 3.1e+20, "valence_top_at": "near k = (0.97, 0.18, 0.02)", "distance_to_the_next_valence_band_eV": 0.05}, "ground_state": {"method": "r²SCAN", "program": "dft", "energy_above_hull_meV_per_atom": 0, "magnetic_order": "none"}, "notes_on_the_results": {"notes": ["Electrons, whose edge lies at the zone-boundary point k = (0.5, 0.5, −0.5): 8.84 mₑ along c, 35.2 along b and 77 normal to the bc plane, with a harmonic mean of 19.4. Their density-of-states mass, with all bands and valleys, is 20.8 mₑ. At the edge's own wavevector, the next band lies 0.04 eV higher. Among the states within 0.1 eV of the edge, that vertical distance falls to about 0.01 eV.", "The remaining notes are on the crystal's structure and ground state.", "The crystal's relaxation began in space group P1 with 15 atoms in the primitive cell, and ended within 0.03 Å of the higher symmetry of space group C2."], "on_the_method": {"known_error": "We have no test on bands as narrow as its electrons', whose masses depend strongly on the functional, and whose real carriers often hop as small polarons."}}, "run_times": {"this_property": ["r²SCAN single point with band energies, 5 runs (15 atoms, 48 k-points): from 12 s (bands at 267 k-points) to 43 s (bands at 320 k-points) on 16 vCPUs, summing to 2.2 min.", "r²SCAN single point with band energies (15 atoms, 48 k-points, bands at 2 k-points): 12 s on 4 vCPUs (AMD EPYC).", "BoltzTraP2, band interpolation and Boltzmann transport (15 atoms, 8 bands, 634 irreducible k-points): 11 s on 4 vCPUs (Intel Xeon).", "Together these used 37 vCPU-minutes."]}}